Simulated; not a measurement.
{"series": "Single impacts of Ar on bare Cu(111), along the normal, aimed at a point 0.1 Å from the middle of the widest gap between the top atoms", "what_changes": "the impact's energy", "about": "These values are gathered from the members' own records, and the series may have further members that aren't given here. A pair of members is compared in the methods that have both. The methods disagree on it if two put it in opposite orders, each by more than any stated margin, and it's otherwise too close to tell if one is within that margin. Signs are counted likewise. A percentage is null where the mean size is within the margin. Agreement between methods doesn't show that they're right.", "quantities": [{"quantity": "the share of its energy that the projectile takes away, in %", "methods_and_checks": ["Each value is from one trajectory of a neutral atom into a slab at rest, by Born–Oppenheimer dynamics in VASP in the functional that is named. In r²SCAN this method passed our check against measured scattering and trapping of noble gases on Pt and W, which doesn't test damage or sputtering. The periodic cells are small, which can change what leaves and the damage. Such cells were tested against much larger ones with Ar, on a learned potential. Where either cell lost an atom off its top, both lost as many in about 70%. The counts of broken bonds differed by 28% of their mean. Bonds are judged by distance."], "members": [{"member": "15 eV", "note": "In r²SCAN: The Ar is reflected, and keeps 2.17 eV (14.4% of its energy). Nothing else leaves within 217 fs. No bond is left broken or new.", "r²SCAN": 14.4}, {"member": "25 eV", "note": "In r²SCAN: The Ar is reflected, and keeps 2.17 eV (8.7% of its energy). Nothing else leaves within 244 fs. No bond is left broken or new.", "r²SCAN": 8.7}, {"member": "35 eV", "note": "In r²SCAN: The Ar is reflected, and keeps 2.39 eV (6.8% of its energy). Nothing else leaves within 537 fs. No bond is left broken or new.", "r²SCAN": 6.8}, {"member": "50 eV", "note": "In r²SCAN: The Ar is reflected, and keeps 2.97 eV (5.9% of its energy). Nothing else leaves within 411 fs. No bond is left broken or new.", "r²SCAN": 5.9}, {"member": "75 eV", "note": "In r²SCAN: The Ar is reflected, and keeps 3.82 eV (5.1% of its energy). Nothing else leaves within 405 fs. No bond is left broken or new.", "r²SCAN": 5.1}]}, {"quantity": "the projectile's greatest depth beneath the host's highest atom, in Å", "methods_and_checks": ["Each value is from one trajectory of a neutral atom into a slab at rest, by Born–Oppenheimer dynamics in VASP in the functional that is named. In r²SCAN this method passed our check against measured scattering and trapping of noble gases on Pt and W, which doesn't test damage or sputtering."], "members": [{"member": "15 eV", "r²SCAN": -0.67}, {"member": "25 eV", "r²SCAN": -0.15}, {"member": "35 eV", "r²SCAN": 0.87}, {"member": "50 eV", "r²SCAN": 1.82}, {"member": "75 eV", "r²SCAN": 2.95}]}, {"quantity": "the greatest kinetic energy of any of the slab's atoms, in eV", "methods_and_checks": ["Each value is from one trajectory of a neutral atom into a slab at rest, by Born–Oppenheimer dynamics in VASP in the functional that is named. In r²SCAN this method passed our check against measured scattering and trapping of noble gases on Pt and W, which doesn't test damage or sputtering."], "members": [{"member": "15 eV", "r²SCAN": 3.07}, {"member": "25 eV", "r²SCAN": 5.26}, {"member": "35 eV", "r²SCAN": 6.81}, {"member": "50 eV", "r²SCAN": 7.8}, {"member": "75 eV", "r²SCAN": 17.13}]}, {"quantity": "the potential energy at the step with the greatest force on the projectile, in eV", "methods_and_checks": ["Single points in VASP on structures from one r²SCAN trajectory for each member, counted from the slab at rest and the projectile far away. All the methods share those structures, and what an impact leaves is partly chance, so their agreement doesn't make a jump between members a trend. No such energy has been checked against a measurement."], "members": [{"member": "15 eV", "r²SCAN": 9.3, "r²SCAN+rVV10": 9.07, "PBEsol": 8.67, "RPBE": 10.57}, {"member": "25 eV", "r²SCAN": 13.14, "r²SCAN+rVV10": 12.91, "PBEsol": 12.36, "RPBE": 14.48}, {"member": "35 eV", "r²SCAN": 16.64, "r²SCAN+rVV10": 16.4, "PBEsol": 15.72, "RPBE": 18.02}, {"member": "50 eV", "r²SCAN": 18.22, "r²SCAN+rVV10": 17.99, "PBEsol": 17.27, "RPBE": 19.61}, {"member": "75 eV", "r²SCAN": 36.24, "r²SCAN+rVV10": 35.92, "PBEsol": 35.13, "RPBE": 39.93}], "agreement": {"margin": 0.2, "all methods": {"on_each_member's_sign": {"agree": 5, "disagree": 0}, "on_each_pair's_order": {"agree": 10, "disagree": 0}}, "r²SCAN+rVV10 against r²SCAN": {"on_each_member's_sign": {"agree": 5, "disagree": 0}, "on_each_pair's_order": {"agree": 10, "disagree": 0}, "mean_difference": -0.25, "mean_absolute_difference_as_percent_of_the_mean_size": 1.3, "mean_absolute_difference_in_changes_between_members_as_percent_of_their_mean_size": 0.3}, "PBEsol against r²SCAN": {"on_each_member's_sign": {"agree": 5, "disagree": 0}, "on_each_pair's_order": {"agree": 10, "disagree": 0}, "mean_difference": -0.878, "mean_absolute_difference_as_percent_of_the_mean_size": 4.7, "mean_absolute_difference_in_changes_between_members_as_percent_of_their_mean_size": 1.9}, "RPBE against r²SCAN": {"on_each_member's_sign": {"agree": 5, "disagree": 0}, "on_each_pair's_order": {"agree": 10, "disagree": 0}, "mean_difference": 1.81, "mean_absolute_difference_as_percent_of_the_mean_size": 9.7, "mean_absolute_difference_in_changes_between_members_as_percent_of_their_mean_size": 8.3}}}]}